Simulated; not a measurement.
{"series": "Paramagnetic pairs with Ti on a site of Ga in β-Ga₂O₃, at the charge -1", "what_changes": "its partner (a small v is a vacancy)", "about": "These values are gathered from the members' own records, and the series may have further members that aren't given here. A pair of members is compared in the methods that have both. The methods disagree on it if two put it in opposite orders, each by more than any stated margin, and it's otherwise too close to tell if one is within that margin. Signs are counted likewise. A percentage is null where the mean size is within the margin. Agreement between methods doesn't show that they're right.", "quantities": [{"quantity": "the principal hyperfine coupling of ⁶⁹Ga, for the shell and along the axis where it's largest in HSE06, in MHz", "methods_and_checks": ["These are calculated by DFT in VASP, in HSE06, a dielectric-dependent PBE0, r²SCAN and PBEsol, all at HSE06's static structure, with no spin–orbit coupling. Even in the hybrids, a small isotropic part can be off by tens of per cent or more for that reason, as each record's tests on radicals show. Each cell has one k-point. For the same spin density a coupling goes as 1/S. Against measured couplings, HSE06's median error in size was 7% for nuclei other than transition-metal guests' own, which passed our check, and 39% for those, which missed it: d³ and d⁵ ions were too small, and the d⁷ and d⁸ ions of Co, Ni and Cu too large."], "members": [{"member": "Be_Ga, S = 1/2", "note": "on site 1 of Ga's 2 kinds (4 O at a mean 1.84 Å in the crystal) and site 2 of Ga's 2 kinds (6 O at a mean 2.00 Å in the crystal); the PAW file's error in its metal's a is large. In PBEsol this coupling differs between the one k-point and a mesh by 29% of the larger.", "HSE06": 119.0, "DD-PBE0": 115.0, "r²SCAN": 213.0, "PBEsol": 297.0}, {"member": "Zn_Ga, S = 1/2", "note": "on site 1 of Ga's 2 kinds (4 O at a mean 1.84 Å in the crystal) and site 2 of Ga's 2 kinds (6 O at a mean 2.00 Å in the crystal); the PAW file's error in its metal's a is large. In PBEsol this coupling differs between the one k-point and a mesh by 24% of the larger.", "HSE06": 122.0, "DD-PBE0": 118.0, "r²SCAN": 234.0, "PBEsol": 305.0}], "agreement": {"margin": 1.0, "all methods": {"on_each_member's_sign": {"agree": 2, "disagree": 0}, "on_each_pair's_order": {"agree": 1, "disagree": 0}}, "DD-PBE0 against HSE06": {"on_each_member's_sign": {"agree": 2, "disagree": 0}, "on_each_pair's_order": {"agree": 1, "disagree": 0}, "mean_difference": -4.0, "mean_absolute_difference_as_percent_of_the_mean_size": 3.3, "mean_absolute_difference_in_changes_between_members_as_percent_of_their_mean_size": 0.0}, "r²SCAN against HSE06": {"on_each_member's_sign": {"agree": 2, "disagree": 0}, "on_each_pair's_order": {"agree": 1, "disagree": 0}, "mean_difference": 103.0, "mean_absolute_difference_as_percent_of_the_mean_size": 85.5, "mean_absolute_difference_in_changes_between_members_as_percent_of_their_mean_size": 600.0}, "PBEsol against HSE06": {"on_each_member's_sign": {"agree": 2, "disagree": 0}, "on_each_pair's_order": {"agree": 1, "disagree": 0}, "mean_difference": 180.0, "mean_absolute_difference_as_percent_of_the_mean_size": 149.8, "mean_absolute_difference_in_changes_between_members_as_percent_of_their_mean_size": 166.7}}}, {"quantity": "the principal hyperfine coupling of ¹⁷O, for the shell and along the axis where it's largest in HSE06, in MHz", "methods_and_checks": ["These are calculated by DFT in VASP, in HSE06, a dielectric-dependent PBE0, r²SCAN and PBEsol, all at HSE06's static structure, with no spin–orbit coupling. Even in the hybrids, a small isotropic part can be off by tens of per cent or more for that reason, as each record's tests on radicals show. Each cell has one k-point. For the same spin density a coupling goes as 1/S. Against measured couplings, HSE06's median error in size was 7% for nuclei other than transition-metal guests' own, which passed our check, and 39% for those, which missed it: d³ and d⁵ ions were too small, and the d⁷ and d⁸ ions of Co, Ni and Cu too large."], "members": [{"member": "Be_Ga, S = 1/2", "note": "on site 1 of Ga's 2 kinds (4 O at a mean 1.84 Å in the crystal) and site 2 of Ga's 2 kinds (6 O at a mean 2.00 Å in the crystal); the PAW file's error in its metal's a is large", "HSE06": 7.73, "DD-PBE0": 7.62, "r²SCAN": 4.87, "PBEsol": 3.07}, {"member": "Zn_Ga, S = 1/2", "note": "on site 1 of Ga's 2 kinds (4 O at a mean 1.84 Å in the crystal) and site 2 of Ga's 2 kinds (6 O at a mean 2.00 Å in the crystal); the PAW file's error in its metal's a is large", "HSE06": 7.6, "DD-PBE0": 7.48, "r²SCAN": 3.95, "PBEsol": 1.16}], "agreement": {"margin": 1.0, "all methods": {"on_each_member's_sign": {"agree": 2, "disagree": 0}, "on_each_pair's_order": {"agree": 0, "disagree": 0, "too_close_to_tell": 1}}, "DD-PBE0 against HSE06": {"on_each_member's_sign": {"agree": 2, "disagree": 0}, "on_each_pair's_order": {"agree": 0, "disagree": 0, "too_close_to_tell": 1}, "mean_difference": -0.115, "mean_absolute_difference_as_percent_of_the_mean_size": 1.5, "mean_absolute_difference_in_changes_between_members_as_percent_of_their_mean_size": null}, "r²SCAN against HSE06": {"on_each_member's_sign": {"agree": 2, "disagree": 0}, "on_each_pair's_order": {"agree": 0, "disagree": 0, "too_close_to_tell": 1}, "mean_difference": -3.25, "mean_absolute_difference_as_percent_of_the_mean_size": 42.5, "mean_absolute_difference_in_changes_between_members_as_percent_of_their_mean_size": null}, "PBEsol against HSE06": {"on_each_member's_sign": {"agree": 2, "disagree": 0}, "on_each_pair's_order": {"agree": 0, "disagree": 0, "too_close_to_tell": 1}, "mean_difference": -5.55, "mean_absolute_difference_as_percent_of_the_mean_size": 72.4, "mean_absolute_difference_in_changes_between_members_as_percent_of_their_mean_size": null}}}]}